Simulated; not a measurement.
{"formula": "La6CuTe5", "space_group": "C2/m", "property": "plasma frequency and Fermi velocity", "method": {"name": "r²SCAN+rVV10", "program": "The DFT code and BoltzTraP2 26.3.1", "known_error": "In our tests on 28 metals, its plasma frequencies missed the measured ones by 13% in the median and were mostly too high, most of all in the magnets Fe and FeSn, at 1.7 and 2.6 times the measured."}, "notes": ["BoltzTraP2 interpolated the bands from 1233 irreducible k-points. The sums over the Fermi surface are at 300 K, without spin–orbit coupling. The plasma frequency is Drude's, unscreened. All electrons are taken to have one mean free path λ, which isn't calculated. Correlations that make electrons heavier are left out."], "structure": {"cell": {"a": 7.877, "b": 13.59, "c": 7.839, "beta": 109.74}, "sites": [["La", "4i", 0.2344, 0, 0.7535], ["La", "8j", 0.2652, 0.3426, 0.7646], ["Cu", "2a", 0, 0, 0], ["Te", "2d", 0, 0.5, 0.5], ["Te", "4g", 0, 0.3357, 0], ["Te", "4h", 0, 0.177, 0.5]], "relaxed_in": "r²SCAN+rVV10", "starting_structure": "a guess, made by putting other elements into a known structure and scaling its cell"}, "values": {"plasma_frequency_eV": 1.93, "rms_fermi_velocity_1e5_m_per_s": 2.79, "resistivity_times_mean_free_path_1e-16_ohm_m2": 40.5, "lowest_plasma_frequency_eV": 1.84, "highest_plasma_frequency_eV": 2.06, "resistivity_times_mean_free_path_along_best_axis_1e-16_ohm_m2": 35.0, "resistivity_times_mean_free_path_along_worst_axis_1e-16_ohm_m2": 44.0}, "ground_state": {"method": "r²SCAN+rVV10", "program": "dft", "energy_above_hull_meV_per_atom": 20, "magnetic_order": "none"}, "notes_on_the_results": {"notes": ["The plasma frequency is 2.06 eV along [101], 1.89 along [10−1] and 1.84 along b, with a root mean square of 1.93. On their own k-mesh, these sums have 0.60 states per eV and atom at the Fermi level.", "The resistivity times λ is 35.0 × 10⁻¹⁶ Ω m² at 2° from [101], 43.9 along b and 44.0 along [10−1], with a harmonic mean of 40.5."]}, "run_times": {"this_property": ["r²SCAN+rVV10 single point with band energies, 7 runs (12 atoms, 5×5×5 k-mesh): from 18 s (bands at 64 k-points) to 1.9 min (bands at 1,233 k-points) on 16 vCPUs (AMD EPYC), summing to 5.5 min.", "BoltzTraP2, band interpolation and Boltzmann transport, 4 runs (12 atoms): from 3 s (8 bands, 64 irreducible k-points) to 7 s (8 bands, 1,233 irreducible k-points) on 4 vCPUs (AMD EPYC), summing to 16 s.", "Together these used 89 vCPU-minutes."]}}